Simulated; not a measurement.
{"series": "Si at the Σ9 (114)[1-10] symmetric tilt boundary of fcc metals", "what_changes": "the host", "about": "These values are gathered from the members' own records, and the series may have further members that aren't given here. A pair of members is compared in the methods that have both. The methods disagree on it if two put it in opposite orders, each by more than any stated margin, and it's otherwise too close to tell if one is within that margin. Signs are counted likewise. A percentage is null where the mean size is within the margin. Agreement between methods doesn't show that they're right.", "quantities": [{"quantity": "segregation energy, in eV: the guest's lowest form at the boundary less its lowest in the bulk, so negative where it's bound", "methods_and_checks": ["r²SCAN relaxations, from a learned potential's search, with the other methods as single points on those structures, scaled to their own lattices. They're at 0 K, with one guest in a small periodic cell. In our tests on 14 cases in metals, twice the area moved the lowest segregation energy by 0.04 eV on average (6% of the mean size, and at most 0.20 eV), and the change in the work of separation by 0.05 eV on average (5% of the mean size, and at most 0.39 eV). Harder searches on other potentials found a form over 0.05 eV lower, in the bulk or at the boundary, in none of 40 random cases, and on the faces in 1 of 40. This sort missed its lab check, of segregation energies in metals. Differences between guests' enthalpies in one metal were off by 0.43 eV, or 139% of their measured size. The median of three of our higher-energy boundaries stood for a polycrystal. Ours is the lowest site's energy at 0 K, while a measurement is made hot, and averages over many sites."], "members": [{"member": "Cu", "r²SCAN": -0.12, "PBEsol": -0.12, "RPBE": -0.09}, {"member": "Rh", "r²SCAN": -0.41, "PBEsol": -0.42, "RPBE": -0.4}, {"member": "Ir", "r²SCAN": -0.89, "PBEsol": -0.89, "RPBE": -0.87}], "agreement": {"margin": 0.05, "all methods": {"on_each_member's_sign": {"agree": 3, "disagree": 0}, "on_each_pair's_order": {"agree": 3, "disagree": 0}}, "PBEsol against r²SCAN": {"on_each_member's_sign": {"agree": 3, "disagree": 0}, "on_each_pair's_order": {"agree": 3, "disagree": 0}, "mean_difference": -0.00333, "mean_absolute_difference_as_percent_of_the_mean_size": 0.7, "mean_absolute_difference_in_changes_between_members_as_percent_of_their_mean_size": 1.3}, "RPBE against r²SCAN": {"on_each_member's_sign": {"agree": 3, "disagree": 0}, "on_each_pair's_order": {"agree": 3, "disagree": 0}, "mean_difference": 0.02, "mean_absolute_difference_as_percent_of_the_mean_size": 4.2, "mean_absolute_difference_in_changes_between_members_as_percent_of_their_mean_size": 2.6}}}, {"quantity": "change in the ideal work of separation, in eV for each guest, when the boundary is parted into two free faces, with the guest in its lowest form on or just under either face", "methods_and_checks": ["r²SCAN relaxations, from a learned potential's search, with the other methods as single points on those structures, scaled to their own lattices. They're at 0 K, with one guest in a small periodic cell. In our tests on 14 cases in metals, twice the area moved the lowest segregation energy by 0.04 eV on average (6% of the mean size, and at most 0.20 eV), and the change in the work of separation by 0.05 eV on average (5% of the mean size, and at most 0.39 eV). Harder searches on other potentials found a form over 0.05 eV lower, in the bulk or at the boundary, in none of 40 random cases, and on the faces in 1 of 40. This sort passed its lab check, of the sign of a guest's effect on cohesion in metals. Most of those measurements are loose, and the size of the change is unchecked."], "members": [{"member": "Cu", "r²SCAN": -0.23, "PBEsol": -0.18, "RPBE": -0.1}, {"member": "Rh", "note": "In r²SCAN, on the faces, the cell without the guest is magnetic, which may be an artefact. So its faces are metastable, and the value of a guest that disturbs them is unsure by up to about 0.5 eV.", "r²SCAN": -0.54, "PBEsol": -0.51, "RPBE": -0.41}, {"member": "Ir", "note": "The parted cell's thin grains or its second boundary changed as it relaxed. ", "r²SCAN": -0.95, "PBEsol": -0.91, "RPBE": -0.79}], "agreement": {"margin": 0.05, "all methods": {"on_each_member's_sign": {"agree": 3, "disagree": 0}, "on_each_pair's_order": {"agree": 3, "disagree": 0}}, "PBEsol against r²SCAN": {"on_each_member's_sign": {"agree": 3, "disagree": 0}, "on_each_pair's_order": {"agree": 3, "disagree": 0}, "mean_difference": 0.04, "mean_absolute_difference_as_percent_of_the_mean_size": 7.0, "mean_absolute_difference_in_changes_between_members_as_percent_of_their_mean_size": 2.8}, "RPBE against r²SCAN": {"on_each_member's_sign": {"agree": 3, "disagree": 0}, "on_each_pair's_order": {"agree": 3, "disagree": 0}, "mean_difference": 0.14, "mean_absolute_difference_as_percent_of_the_mean_size": 24.4, "mean_absolute_difference_in_changes_between_members_as_percent_of_their_mean_size": 4.2}}}]}